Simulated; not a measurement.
{"property": "how strain changes a point defect's energies", "host": "silicon", "formula": "Si", "defect": "C on a site of Si paired with an interstitial C", "symbol": "C_Si–C_i", "method": "Plane-wave PAW DFT, in a supercell of 256 sites with one k-point away from Γ, Gaussian smearing of 0.01 eV and no symmetry, at 0 K and without vibrations, dispersion or spin–orbit coupling. Each charge starts from its own lowest site, structure and spin, which a search of many sites, rebonded shapes and random moves had found in r²SCAN and HSE06, without strain and with an older build. Other low shapes or spins were tried again here, and any that came lower was taken. HSE06 relaxed the atoms to 0.005 eV/Å without strain, and to 0.01 at each strain of the series. DD-r²SCAN and r²SCAN each moved the atoms again, without strain. Each method has its own lattice and elastic constants, and its cutoff's middle is 390 eV in HSE06, 450 eV in DD-r²SCAN and 450 eV in r²SCAN. DD-r²SCAN is a dielectric-dependent global hybrid on r²SCAN, whose 8.5% of exact exchange is the inverse of r²SCAN's optical permittivity. G₀W₀ gives only the slope of the host's gap, on r²SCAN's orbitals and lattice and among 6×6×6 k-points, and warned that its gap or screening isn't converged. Each relaxed cell was searched for lower electronic states, with an open shell's net spin held. A strained one starts from the unstrained structure and magnetic order, so another form may come lower under strain. Dipoles come from the stress less the perfect supercell's, averaged over the defect's own symmetry. Charged formation energies have Kumagai and Oba's correction, with r²SCAN's static permittivity and its slope in the strain. Their dipoles take the band edge's own slope, in place of the program's estimated offset.", "known_error": "Against measurements, and as a share of their mean size, HSE06 missed the volumes of 12 dopants in Si, Ge, GaAs and diamond by 20% on average, the pressure shifts of 16 levels in Si, Ge, GaAs and InP by 19%, and the traceless dipoles of 6 defects in Si and diamond by 26%, with every clear sign right. Most of those levels' shifts are largely the band's own. No other host was checked, and so no oxide or nitride.", "definitions": "Strain and stress are positive in tension. The conventional cell's a lies along x and its b in the plane of x and y, and tensors are listed as xx, yy, zz, yz, xz and xy. The elastic dipole is minus the formation energy's slope in the strain, with the atoms' chemical potentials fixed. The relaxation volume is that energy's slope in the pressure, where 1 Å³ is 6.24 meV/GPa. It's the crystal's change of volume at a fixed number of sites. An atom's listed neighbours are only its nearest, and may leave out bonds that are over about a tenth longer. A charged defect's values depend on where its electrons go, and have the Fermi level tied to the valence band's top unless they name the conduction band. Where a strain splits either edge, dipoles and slopes take its mean, while the series takes the highest valence state and the lowest conduction one. Under biaxial strain the crystal is a film on the named plane with a free face, and under uniaxial stress a bar along the named direction with free sides, both by linear elasticity. Slopes are for the printed orientation under each equivalent plane or direction. The series takes at each sign the one that lowers the energy most, as if the defect could turn. Each charge is oriented and turned by itself, so the difference of two charges' printed slopes needn't be a level's.", "notes": ["At the charge 0: Another spin lay close in the search, so the spin is uncertain.", "At a biaxial strain of +1% in HSE06, the charge -1 may have changed its form, as its energy is 21 meV lower than the stresses account for."], "host_crystal": {"space_group": "Fd-3m", "a_b_c_Å": {"HSE06": [5.439, 5.439, 5.439], "DD-r²SCAN": [5.438, 5.438, 5.438], "r²SCAN": [5.444, 5.444, 5.444]}, "volume_per_atom_Å3": {"HSE06": 20.11, "DD-r²SCAN": 20.1, "r²SCAN": 20.17}, "bulk_modulus_GPa": {"HSE06": 98, "DD-r²SCAN": 99, "r²SCAN": 97}, "elastic_constants_in_HSE06_GPa": {"C11": 169, "C12": 63, "C44": 81}, "band_gap_eV": {"HSE06": 1.14, "DD-r²SCAN": 1.13, "r²SCAN": 0.77}, "gap_under_pressure_meV_per_GPa": {"HSE06": -17.8, "DD-r²SCAN": -17.0, "r²SCAN": -17.7, "G₀W₀": -15.4}, "dipole_to_add_per_unit_charge_for_the_conduction_band_in_HSE06_eV": [-1.7, -1.7, -1.7, 0.0, 0.0, 0.0]}, "states": [{"charge": 0, "net_spin_μB": 2, "structure_in_HSE06": {"point_group_within_0.04_Å": "-42m", "in_words": "One C has 1 C at 1.43 Å and 2 Si at 1.90 Å, and lies 0.71 Å from a site of Si, which in the perfect crystal has 4 neighbours at a mean 2.35 Å. A second has the same distances. The largest moments, in μB, are 0.53 on C and 0.53 on C.", "nearest_atoms_Å": ["C 0.00 0.00 0.71", "C 0.00 0.00 -0.71", "Si 1.23 1.23 1.49", "Si 1.23 -1.23 -1.49", "Si -1.23 1.23 -1.49", "Si -1.23 -1.23 1.49"]}, "Bader_charges_and_volumes_in_HSE06": "C -1.42 e and 15.8 Å³; C -1.42 e and 15.8 Å³", "elastic_dipole_eV": {"HSE06": [-9.1, -9.1, 5.8, 0.0, 0.0, 0.0], "DD-r²SCAN": [-9.2, -9.2, 6.0, 0.0, 0.0, 0.0], "r²SCAN": [-9.1, -9.1, 5.9, 0.0, 0.0, 0.0]}, "relaxation_volume_Å3": {"HSE06": -6.8, "DD-r²SCAN": -6.7, "r²SCAN": -6.8}, "slopes_of_the_formation_energy": {"meV_per_%_of_biaxial_strain": {"(0 0 1)": {"HSE06": 225, "DD-r²SCAN": 227, "r²SCAN": 225}, "(0 1 0), (1 0 0)": {"HSE06": -34, "DD-r²SCAN": -35, "r²SCAN": -35}}, "meV_per_%_of_strain_under_uniaxial_stress": {"[1 1 0], [1 -1 0]": {"HSE06": 105, "DD-r²SCAN": 106, "r²SCAN": 106}, "[1 0 -1], [0 1 1], [1 0 1], [0 1 -1]": {"HSE06": -16, "DD-r²SCAN": -17, "r²SCAN": -16}}}}, {"charge": -1, "net_spin_μB": 1, "structure_in_HSE06": {"point_group_within_0.04_Å": "mm2", "in_words": "One C has 1 C at 1.44 Å and 2 Si at 1.89 Å, and lies 0.72 Å from a site of Si, which in the perfect crystal has 4 neighbours at a mean 2.35 Å. One C has 1 C at 1.44 Å and 2 Si at 1.84 Å, and lies 0.73 Å from a site of Si, which in the perfect crystal has 4 neighbours at a mean 2.35 Å. The largest moments, in μB, are 0.47 on C.", "nearest_atoms_Å": ["C 0.00 0.00 0.72", "C 0.00 0.00 -0.72", "Si 1.19 -1.19 -1.47", "Si -1.19 1.19 -1.47", "Si -1.22 -1.22 1.50", "Si 1.22 1.22 1.50"]}, "Bader_charges_and_volumes_in_HSE06": "C -1.46 e and 15.7 Å³; C -1.70 e and 16.6 Å³", "elastic_dipole_eV": {"HSE06": [-11.4, -11.4, 6.4, 0.0, 0.0, -0.1], "DD-r²SCAN": [-11.5, -11.5, 6.7, 0.0, 0.0, -0.1], "r²SCAN": [-11.5, -11.5, 6.6, 0.0, 0.0, -0.1]}, "relaxation_volume_Å3": {"HSE06": -8.9, "DD-r²SCAN": -8.8, "r²SCAN": -9.1}, "relaxation_volume_with_the_Fermi_level_at_the_conduction_band_Å3": {"HSE06": -6.1, "DD-r²SCAN": -6.1, "r²SCAN": -6.2}, "slopes_of_the_formation_energy": {"meV_per_%_of_biaxial_strain": {"(0 0 1)": {"HSE06": 275, "DD-r²SCAN": 279, "r²SCAN": 278}, "(0 1 0), (1 0 0)": {"HSE06": -35, "DD-r²SCAN": -36, "r²SCAN": -35}}, "meV_per_%_of_strain_under_uniaxial_stress": {"[1 1 0]": {"HSE06": 130, "DD-r²SCAN": 132, "r²SCAN": 131}, "[1 -1 0]": {"HSE06": 127, "DD-r²SCAN": 130, "r²SCAN": 129}, "[1 0 -1], [0 1 1], [1 0 1], [0 1 -1]": {"HSE06": -16, "DD-r²SCAN": -17, "r²SCAN": -16}}}}], "levels": [{"transition": "(0/-1)", "notes": ["In r²SCAN it lies outside the gap."], "above_the_valence_band_eV": {"HSE06": 1.09, "DD-r²SCAN": 1.07, "r²SCAN": 0.8}, "growth_of_its_distance_from_the_valence_band_meV_per_GPa": {"HSE06": -13, "DD-r²SCAN": -13, "r²SCAN": -14}, "growth_of_its_distance_from_the_conduction_band_meV_per_GPa": {"HSE06": -5, "DD-r²SCAN": -4, "r²SCAN": -4}}], "agreement_of_the_methods": "Each of the defect's volumes and slopes has 3 methods. Of the 14 that aren't close to zero, they agree on every sign, and their range is a median 3% of the largest size. They agree on the order of the charges' volumes.", "series_in_HSE06": {"hydrostatic_pressure": {"volume_change_%": [-1.5, 0.0, 1.5], "pressure_GPa": [1.52, 0.0, -1.42], "band_gap_eV": [1.109, 1.136, 1.162], "charge_0": {"change_in_formation_energy_meV": [-63, 0, 61], "mean_distance_from_C_to_its_1_nearest_C_Å": [1.423, 1.425, 1.427]}, "charge_-1": {"change_in_formation_energy_meV": [-84, 0, 80], "mean_distance_from_C_to_its_1_nearest_C_Å": [1.439, 1.441, 1.443]}, "(0/-1)_above_the_valence_band_eV": [1.069, 1.09, 1.109]}, "biaxial_strain_on_(0 0 1)_unless_another_is_named": {"strain_%": [-2.0, -1.0, 0.0, 1.0, 2.0], "stress_GPa": [-3.92, -1.9, 0.0, 1.8, 3.49], "volume_change_per_unit_strain": 1.26, "band_gap_eV": [0.89, 1.015, 1.136, 0.965, 0.799], "rise_of_the_valence_top_beyond_its_mean_slope_meV": [97, 46, 0, 86, 169], "what_spin–orbit_coupling_would_add_to_that_rise_meV": [0, 0, 0, -14, -16], "charge_0": {"plane": ["(0 0 1)", "(0 0 1)", null, "(0 1 0)", "(0 1 0)"], "change_in_formation_energy_meV": [-464, -229, 0, -34, -68], "mean_distance_from_C_to_its_1_nearest_C_Å": [1.423, 1.424, 1.425, 1.427, 1.429]}, "charge_-1": {"plane": ["(0 0 1)", "(0 0 1)", null, "(0 1 0)", "(0 1 0)"], "change_in_formation_energy_meV": [-663, -325, 0, -170, -345], "mean_distance_from_C_to_its_1_nearest_C_Å": [1.437, 1.439, 1.441, 1.435, 1.435]}, "(0/-1)_above_the_valence_band_eV": [0.891, 0.993, 1.09, 0.954, 0.813], "notes": ["At -2% and +2%, (0/-1) lies in the conduction band, so the charge -1 isn't stable in the gap there, though the supercell holds it."]}, "uniaxial_stress_along_[1 1 0]_unless_another_is_named": {"strain_%": [-1.0, 0.0, 1.0], "stress_GPa": [-1.76, 0.0, 1.7], "volume_change_per_unit_strain": 0.59, "band_gap_eV": [1.027, 1.136, 1.048], "rise_of_the_valence_top_beyond_its_mean_slope_meV": [74, 0, 40], "what_spin–orbit_coupling_would_add_to_that_rise_meV": [-13, 0, -5], "charge_0": {"direction": ["[1 1 0]", null, "[1 0 -1]"], "change_in_formation_energy_meV": [-107, 0, -17], "mean_distance_from_C_to_its_1_nearest_C_Å": [1.425, 1.425, 1.426]}, "charge_-1": {"direction": ["[1 1 0]", null, "[1 0 -1]"], "change_in_formation_energy_meV": [-206, 0, -75], "mean_distance_from_C_to_its_1_nearest_C_Å": [1.44, 1.441, 1.434]}, "(0/-1)_above_the_valence_band_eV": [0.991, 1.09, 1.032]}}, "run_times": ["r²SCAN relaxation and search for lower states of the perfect supercell, in the DFT code (256 atoms): 158 s on 16 vCPUs (AMD EPYC).", "r²SCAN relaxation, in the DFT code, 2 runs (257 atoms): 264 to 309 s each on 8 vCPUs (Intel Xeon).", "HSE06 relaxation and search for lower states of the perfect supercell, in the DFT code (256 atoms): 30 s on one H200.", "HSE06 relaxation, in the DFT code, 2 runs (257 atoms): 20 to 25 s each on one H100.", "HSE06 relaxation and search for lower states, in the DFT code, 3 runs (257 atoms): 46 to 114 s each on one H100.", "HSE06 relaxations and searches for lower states under strain of the perfect supercell, in the DFT code, 3 runs (256 atoms): 59 to 105 s each on one H100.", "HSE06 relaxations and searches for lower states under strain of the perfect supercell, in the DFT code, 2 runs (256 atoms): 56 to 61 s each on one H200.", "HSE06 relaxations and searches for lower states under strain, in the DFT code, 2 runs (257 atoms): 233 to 425 s each on one H100.", "DD-r²SCAN relaxation and search for lower states of the perfect supercell, in the DFT code (256 atoms): 47 s on one H200.", "DD-r²SCAN relaxation and search for lower states, in the DFT code, 2 runs (257 atoms): 58 to 82 s each on one H100.", "r²SCAN relaxation and search for lower states, in the DFT code, 2 runs (257 atoms): 289 to 341 s each on 16 vCPUs (AMD EPYC, Intel Xeon)."]}